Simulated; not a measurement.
{"property": "ideal shear strength", "host": "ZrB2", "host_structure": "AlB2-type", "load": "shear on (1 1 -2 2) along [-1 -1 2 3]", "series": ["Ideal strengths of AlB2-type ZrB2", "The ideal strength of AlB2-type crystals in shear on (1 1 -2 2) along [-1 -1 2 3]"], "definition": "The crystal's (1 1 -2 2) planes, whose normal is z, are sheared evenly towards [-1 -1 2 3], which is x, with its atoms and the other five stresses relaxed. The ideal strength is the first peak of the true stress against the engineering strain, along a path that keeps the cell's periodicity and the symmetry that the load leaves. It is an upper bound for a crystal with no defects, and real ones usually fail far below it.", "method": "r²SCAN, PBEsol and RPBE each relaxed the crystal and followed its own path, in VASP 6.6.1 (a patched build), in a cell of 3 atoms with 6,859 k-points and Methfessel–Paxton smearing of 0.2 eV. All values are from plane waves to 600 eV and the PAW datasets Zr_sv_GW and B_GW. Stresses were corrected for the basis's Pulay stress. An optimiser of ours relaxed whatever the load's symmetry leaves free, until what was left should change the stress by about 1% or 0.02 GPa, though a point, even the peak, can be some 6% high where the crystal is about to give way. The highest point was then nudged, within that symmetry, and relaxed again more tightly. A fall of under 2% or 0.12 GPa isn't counted as a peak. The peak is the highest calculated point, so its strain can be off by half a step, and its stress can be about 2% low. The runs had no spin, and at the highest stress a start from parallel moments found no lower state. r²SCAN's path was tested near its highest stress, and further back if it was unstable there. The test took the phonons by finite displacements (Phonopy), at the 8 wavevectors of a supercell of 24 atoms with 224 k-points, and long waves in every direction from the elastic constants under that stress. It misses instabilities at other wavevectors, and any that has healed by that strain. Wavevectors are in the conventional cell's reciprocal vectors. There is no spin–orbit coupling, zero-point motion or temperature.", "known_errors": "On the cases calculated so far, the main method missed its check against published measurements, most of them taken from abstracts or at second hand: a crystal's lowest limit in shear differed from the stress at an indenter's first pop-in by 38% (1.9 GPa) at the median of 22 crystals, and was the higher in 12, and the order was right in 83% of the pairs whose measurements differ by over 30%. In a sample of cases, a finer k-mesh with less smearing moved most peaks by under 1%, but several metals' by up to 7%. Where a curve pauses, the mesh can also decide whether that pause counts as the first peak, and so change the value severalfold. Single points in a second code, our DFT code, on the same structures gave most peak stresses within 2%, and all over 1 GPa within 6%. A metal's first slope is less certain than its peak. ", "peak_stress_GPa": {"r2SCAN": 41.4, "PBEsol": 42.6, "RPBE": 38.6}, "agreement": "The methods span 4 GPa, or 10% of their mean size.", "strain_at_the_peak_percent": {"r2SCAN": 31.5, "PBEsol": 35.0, "RPBE": 31.5}, "how_the_path_ends": {"r2SCAN, PBEsol and RPBE": "The stress passes through a smooth peak."}, "earlier_instability": "In r²SCAN no tested phonon or long wave is clearly unstable at a strain of 28.0%, where the stress is 98% of its highest.", "peak_stress_over_modulus_under_this_load_r2SCAN": 0.221, "unstrained_crystal": {"space_group": "P6/mmm (191)", "conventional_cell_to_which_the_indices_refer": {"r2SCAN": {"a_ang": 3.168, "c_ang": 3.551, "gamma": 120.0}, "PBEsol": {"a_ang": 3.156, "c_ang": 3.508, "gamma": 120.0}, "RPBE": {"a_ang": 3.187, "c_ang": 3.56, "gamma": 120.0}}, "modulus_under_this_load_from_the_elastic_constants_r2SCAN_GPa": 188, "the_same_from_a_parabola_through_the_path's_first_three_points_r2SCAN_GPa": 187, "structure_r2SCAN": {"cell_ang": [[-1.054, 2.743, 1.182], [-1.054, -2.743, 1.182], [2.65, 0.0, 2.364]], "atoms_ang": ["Zr 0.000 0.000 0.000", "B 0.271 -0.914 2.364", "B 0.271 0.914 2.364"]}}, "path_r2SCAN": {"columns": ["strain_percent", "stress_GPa", "energy_meV_per_atom", "volume_change_percent", "strain_along_z_percent", "the_Zr–B_bond_that_stretches_most_ang"], "rows": ["0.0 | 0.0 | 0.0 | 0.0 | 0.0 | 2.549", "1.4 | 2.63 | 1.2 | 0.1 | 0.1 | 2.554", "3.5 | 6.6 | 7.4 | 0.2 | 0.2 | 2.563", "7.0 | 13.2 | 29.6 | 0.6 | 0.5 | 2.582", "10.5 | 19.5 | 66.1 | 1.0 | 0.9 | 2.605", "14.0 | 25.4 | 116.2 | 1.5 | 1.5 | 2.634", "17.5 | 30.7 | 178.9 | 2.2 | 2.2 | 2.669", "21.0 | 35.1 | 252.4 | 3.0 | 3.1 | 2.71", "24.5 | 38.5 | 334.6 | 3.9 | 4.1 | 2.753", "28.0 | 40.7 | 424.2 | 4.9 | 5.3 | 2.802", "31.5 | 41.4 | 516.9 | 6.0 | 6.4 | 2.852", "35.0 | 41.4 | 610.4 | 7.3 | 7.7 | 2.907", "38.5 | 40.7 | 703.7 | 8.7 | 9.2 | 2.968", "42.0 | 39.2 | 794.8 | 10.2 | 10.9 | 3.036"]}, "tests_of_stability_r2SCAN": {"columns": ["strain_percent", "lowest_phonon", "stiffness_of_the_softest_long_wave_GPa"], "rows": ["28.0 | 2.39 THz at q = (0, 0, 0.5) | 34.8"]}, "path_PBEsol_strain_percent_and_stress_GPa": "0.0 0.0; 1.4 2.65; 3.5 6.62; 7.0 13.2; 10.5 19.6; 14.0 25.6; 17.5 30.9; 21.0 35.4; 24.5 39.0; 28.0 41.5; 31.5 42.4; 35.0 42.6; 38.5 42.1; 42.0 40.8", "path_RPBE_strain_percent_and_stress_GPa": "0.0 0.0; 1.4 2.49; 3.5 6.22; 7.0 12.4; 10.5 18.3; 14.0 23.8; 17.5 28.7; 21.0 32.7; 24.5 35.9; 28.0 38.0; 31.5 38.6; 35.0 38.3; 38.5 37.8; 42.0 36.3", "at_the_highest_stress_r2SCAN": {"space_group": "C2/m (12)", "stresses_xx_yy_zz_yz_xz_xy_GPa_tension_positive": [-0.03, -0.03, -0.04, 0.0, 41.4, 0.0], "bonds_in_the_cell_with_their_lengths_unstrained_and_here_ang": ["4 Zr–B: 2.55 to 2.85", "4 Zr–B: 2.55 to 2.80", "4 Zr–B: 2.55 to 2.56", "1 B–B: 1.83 to 1.75", "2 B–B: 1.83 to 1.72"], "new_neighbours_ang": ["1 Zr–Zr: 2.87"], "structure": {"cell_ang": [[-0.695, 2.699, 1.258], [-0.695, -2.699, 1.258], [3.429, 0.0, 2.515]], "atoms_ang": ["Zr 0.000 0.000 0.000", "B 1.019 -0.877 2.515", "B 1.019 0.877 2.515"]}}, "run_times": ["r²SCAN relaxation of the crystal, in VASP (3 atoms): 232 s on 16 vCPUs (AMD EPYC).", "r²SCAN relaxations along the path, in VASP, 3 runs (3 atoms): 777 to 1,280 s each on 16 vCPUs (AMD EPYC).", "r²SCAN single point at the peak, and a trial of moments, in VASP (3 atoms): 658 s on 16 vCPUs (AMD EPYC).", "r²SCAN phonons and stiffness of the unstrained crystal, in VASP (24 atoms): 860 s on 32 vCPUs (AMD EPYC).", "r²SCAN phonons and stiffness of the strained crystal, in VASP (24 atoms): 3,600 s on 32 vCPUs (AMD EPYC).", "PBEsol relaxation of the crystal, in VASP (3 atoms): 47 s on 16 vCPUs (AMD EPYC).", "PBEsol relaxations along the path, in VASP (3 atoms): 950 s on 16 vCPUs (AMD EPYC).", "RPBE relaxation of the crystal, in VASP (3 atoms): 37 s on 16 vCPUs (AMD EPYC).", "RPBE relaxations along the path, in VASP, 2 runs (3 atoms): 587 to 1,469 s each on 16 vCPUs (AMD EPYC)."]}